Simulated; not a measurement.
{"material": "Im-3m Mo(110) on Ama2 Sr₂GeSe₄(100)", "family": "metals on semiconductors and insulators", "design": {"substrate": "Sr2GeSe4", "film": "Mo", "fit": 1}, "method": "One abrupt interface between two stoichiometric slabs in vacuum, at 0 K, with the film strained to the substrate. Indices are on the axes of each space group's standard setting. Each crystal was relaxed beforehand in r²SCAN+rVV10 in VASP. The learned potential PET-MAD ranked its faces and endings, and with D3 chose the arrangement, and but for magnetic metals and some other magnets set the film's thinning and inner displacements and each slab's far face, which DFT holds as they are. r²SCAN+rVV10 in our DFT code (PAW, 480 eV, dipole correction) relaxed up to 6 Å on each side of the interface, and the same atoms of each slab alone, for up to three pairs of endings. The values are those of the pair with the highest work of separation less the cost of its two cuts, which is the potential's less what the bare slabs gain in DFT. Band edges are those of the unstrained bulk crystals in HSE06, plus any spin–orbit shift from r²SCAN in VASP, lined up by the atoms' potentials in each slab's middle, and followed to the interface along any field there.", "check_against_measurements": {"summary": "The barriers were compared with published measurements on 249 pairs, whatever face was measured and with a pair's two barriers related by its measured gap, and were 0.45 eV off for electrons and 0.53 for holes (root mean square), with the largest misses on wide gaps. Their differences between two substrates under one metal beat predicting none, though for electrons only narrowly without the gaps of over 5 eV, but those between two metals on one substrate didn't: they were 0.44 eV off against 0.38, though 70% of those measured at 0.2 eV or more had the right sign. The works were compared with those of 62 pairs, mostly from liquid drops on ceramics or glass and then raised by 28% (the median by which the solid metals' calculated surface energies exceed their liquids' measured surface tensions), and were 0.76 J/m² too high on average, most of all on nitrides, SiC and diamond, and their differences were worse than predicting none (1.04 against 0.54 J/m²). The dipole is unchecked. Where two metals' barriers were calculated to differ by 0.65 eV or more, the measured difference was typically a third of that, so a ranking of metals is the calculation's, and may not hold in real contacts. The 25 electron barriers that were calculated at 0.6 eV or less, with 1.5 eV or more for holes, were 0.5 eV too low on average. About a fifth of the library was added after this comparison: most of its magnets, ordered alloys and semimetals, every crystal of over 24 atoms, and those with Pr, Nd or a noble gas. Eleven electron barriers with those metals, seven of them Cr's, were then 0.77 eV off, or 0.43 without Cr on BN, which was 2.2 eV too low. Three more were stopped unfinished.", "properties": {"electron barrier": {"bar": "missed, with an error in a change of substrate of 0.63 eV, against a bar of 0.40 and 1.31 for predicting no change", "least_change_taken_as_resolved": "0.65 eV"}, "hole barrier": {"bar": "missed, with an error in a change of substrate of 0.80 eV, against a bar of 0.40 and 1.71 for predicting no change", "least_change_taken_as_resolved": "0.8 eV"}}, "failed": {"a barrier's change between two metals on one substrate": "an error of 0.44 eV, against a bar of 0.40 and 0.38 for predicting no change", "work of separation": "an error in a change of 1.04 J/m², against a bar of 0.45 and 0.54 for predicting no change"}}, "warnings": ["Nothing tests how far the two crystals would react in time, or whether this interface could be grown. Other faces, endings or oxygen contents can give very different values."], "caution": "Some of these results are doubtful; see the notes after them.", "substrate": {"formula": "Sr2GeSe4", "space_group": "Ama2", "lattice_lengths_A": [10.294, 10.559, 7.439], "face": "(100)", "cells_in_the_ending": 2, "outer_planes_before_relaxing": "Sr, Se₂ at 0.6 Å, Sr₂Ge₂Se₄ at 2.6 Å", "on_the_relaxed_bare_face": "each element's outermost atom lies at a depth of 0.0 Å for Sr, 0.2 Å for Se and 2.1 Å for Ge", "hse06_gap_eV": 2.63, "r2scan_rvv10_gap_without_spin_orbit_coupling_eV": 2.13, "spin_orbit_coupling_included": true, "bare_ionisation_energy_eV": 5.09, "bare_electron_affinity_eV": 2.46}, "film": {"formula": "Mo", "space_group": "Im-3m", "lattice_lengths_A": [3.149, 3.149, 3.149], "face": "(110)", "cells_in_the_ending": 1, "outer_planes_before_relaxing": "Mo, Mo at 2.2 Å", "note": "The lattice lengths are the unstrained crystal's, and the bare levels the strained film's.", "bare_work_function_eV": 4.88}, "fit": "12 cells of Mo(110) on 2 of Sr₂GeSe₄(100), with [1-12] along [001], in 78.6 Å² and 128 atoms; the film is strained by −3.2% and −3.5% in the plane and +2.4% along its normal", "values": {"electron_barrier_eV": 0.7, "hole_barrier_eV": 1.94, "work_of_separation_J_per_m2": 1.8, "shortest_distance_across_A": 2.48, "interface_dipole_eV": 1.72}, "standard_errors": {}, "definitions": {"electron_barrier_eV": "The substrate's conduction edge less the Fermi level.", "hole_barrier_eV": "The Fermi level less the substrate's valence edge.", "work_of_separation_J_per_m2": "The energy to part the interface into two relaxed slabs, with the film still strained.", "shortest_distance_across_A": "The shortest distance between an atom of the substrate and one of the film.", "interface_dipole_eV": "How far joining raises the film's levels against the substrate's, from where a common vacuum level puts them."}, "search": ["the learned potential PET-MAD, with D3's dispersion, relaxed 32 placings, and has a work of separation of 1.95 J/m² for this one", "Sr₂GeSe₄(100) is made neutral by a partly filled outer plane, and ends, before relaxing and in 2 cells of its face, in Sr, Se₂ at 0.6 Å, Sr₂Ge₂Se₄ at 2.6 Å"], "other_endings": [], "bonding": "shortest distance across 2.48 Å (Mo–Se, the film's atom first); contacts within 1.17 times their covalent radii and 0.7 Å of both atoms' shortest: Mo–Se 17.8 per nm² at 2.48–2.92 Å, Mo–Ge 3.8 per nm² at 2.54–2.93 Å", "structure": {"cell_A": [[4.284, 6.081, 0.0], [-8.632, 6.081, 0.0], [0.0, 0.0, 46.08]], "symbols": "Sr Se Se Sr Ge Se Se Sr Ge Se Se Se Se Sr Sr Se Se Sr Ge Se Se Sr Ge Se Se Se Se Sr Sr Se Se Sr Ge Se Se Sr Ge Se Se Se Se Sr Sr Se Se Sr Ge Se Se Sr Ge Se Se Se Se Sr Mo Mo Mo Mo Mo Mo Mo Mo Mo Mo Mo Mo Mo Mo Mo Mo Mo Mo Mo Mo Mo Mo Mo Mo Mo Mo Mo Mo Mo Mo Mo Mo Mo Mo Mo Mo Mo Mo Mo Mo Mo Mo Mo Mo Mo Mo Mo Mo Mo Mo Mo Mo Mo Mo Mo Mo Mo Mo Mo Mo Mo Mo Mo Mo Mo Mo Mo Mo Mo Mo Mo Mo", "substrate_atoms": 56, "positions_from_the_learned_potential_A": [[-8.51, 6.02, 6.75], [-5.49, 6.53, 7.07], [1.46, 6.85, 6.99], [0.64, 4.69, 9.05], [-4.46, 7.77, 8.8], [0.23, 1.73, 9.0], [-4.86, 10.13, 8.88], [-5.51, 4.27, 9.28], [-2.15, 1.95, 8.92], [-2.14, 7.58, 8.54], [-2.49, 4.26, 8.77], [-5.17, 6.9, 10.89], [1.23, 7.05, 10.89], [-4.35, 12.15, 11.44], [-2.14, 6.19, 11.36], [-0.35, 3.5, 12.07], [-2.53, 9.58, 12.07], [-4.61, 8.29, 14.02], [0.35, 4.64, 14.02], [-7.17, 6.77, 14.02], [2.68, 5.08, 14.02], [-2.43, 2.21, 14.02], [-6.11, 4.64, 14.02], [-0.72, 6.77, 14.02], [-3.78, 5.08, 14.02], [-0.35, 3.5, 15.96], [-2.53, 9.58, 15.96], [-8.63, 6.08, 16.59], [-2.17, 6.08, 16.59], [-5.22, 6.93, 17.22], [1.24, 6.93, 17.22], [0.73, 4.53, 19.16], [-4.38, 7.97, 19.16], [0.15, 1.6, 19.16], [-4.75, 10.32, 19.16], [-5.73, 4.53, 19.16], [-2.21, 1.89, 19.16], [-2.02, 7.69, 19.16], [-2.57, 4.23, 19.16], [-5.22, 6.93, 21.11], [1.24, 6.93, 21.11], [-8.35, 6.48, 21.81], [-2.02, 5.99, 21.66], [-0.23, 3.46, 22.46], [-3.49, 9.32, 22.84], [2.23, 3.74, 24.04], [0.69, 5.86, 25.82], [-6.93, 7.53, 25.99], [3.14, 6.3, 25.49], [-2.63, 2.34, 23.96], [-1.9, 10.33, 24.37], [-1.15, 8.12, 25.67], [-4.34, 4.33, 22.74], [-2.33, 4.51, 26.09], [-4.17, 9.28, 26.26], [-4.14, 6.58, 24.92], [-1.97, 1.6, 39.33], [2.32, 6.16, 37.11], [-1.97, 1.6, 34.84], [2.31, 6.16, 32.56], [-1.99, 1.57, 30.29], [2.32, 6.13, 27.99], [-4.12, 3.12, 39.33], [0.17, 7.68, 37.11], [-4.12, 3.12, 34.84], [0.16, 7.67, 32.57], [-4.14, 3.11, 30.26], [0.18, 7.63, 27.94], [-1.98, 4.64, 39.33], [-1.97, 3.12, 37.11], [-1.98, 4.64, 34.84], [-1.97, 3.11, 32.57], [-1.98, 4.63, 30.25], [-1.99, 3.05, 28.09], [0.17, 6.16, 39.33], [0.18, 4.64, 37.11], [0.17, 6.16, 34.84], [0.17, 4.64, 32.56], [0.16, 6.14, 30.24], [0.21, 4.56, 28.01], [-6.28, 4.64, 39.33], [-1.99, 9.2, 37.11], [-6.28, 4.64, 34.84], [-1.99, 9.2, 32.56], [-6.27, 4.64, 30.31], [-1.98, 9.18, 27.95], [-4.14, 6.16, 39.33], [-4.13, 4.64, 37.11], [-4.14, 6.16, 34.84], [-4.12, 4.64, 32.57], [-4.13, 6.12, 30.33], [-4.17, 4.62, 28.04], [-1.99, 7.68, 39.33], [-1.98, 6.16, 37.11], [-1.99, 7.68, 34.84], [-1.97, 6.16, 32.58], [-1.96, 7.7, 30.29], [-2.01, 6.15, 28.03], [-8.44, 6.16, 39.33], [-4.15, 10.72, 37.11], [-8.44, 6.16, 34.84], [-4.16, 10.72, 32.59], [-8.44, 6.19, 30.31], [-4.11, 10.79, 28.2], [-6.29, 7.68, 39.33], [-6.29, 6.16, 37.11], [-6.29, 7.68, 34.84], [-6.29, 6.16, 32.58], [-6.3, 7.69, 30.26], [-6.23, 6.16, 28.03], [-4.15, 9.2, 39.33], [-4.14, 7.68, 37.11], [-4.15, 9.2, 34.84], [-4.14, 7.68, 32.58], [-4.14, 9.22, 30.29], [-4.1, 7.62, 28.18], [0.18, 3.12, 39.33], [0.19, 1.6, 37.11], [0.18, 3.12, 34.84], [0.19, 1.6, 32.56], [0.19, 3.11, 30.26], [0.14, 1.59, 28.02], [2.33, 4.64, 39.33], [-6.3, 9.2, 37.11], [2.33, 4.64, 34.84], [-6.3, 9.2, 32.57], [2.32, 4.64, 30.28], [-6.27, 9.18, 27.93]], "relaxed_positions_A": [[-8.51, 6.02, 6.75], [-5.49, 6.53, 7.07], [1.46, 6.85, 6.99], [0.64, 4.69, 9.05], [-4.46, 7.77, 8.8], [0.23, 1.73, 9.0], [-4.86, 10.13, 8.88], [-5.51, 4.27, 9.28], [-2.15, 1.95, 8.92], [-2.14, 7.58, 8.54], [-2.49, 4.26, 8.77], [-5.17, 6.9, 10.89], [1.23, 7.05, 10.89], [-4.35, 12.15, 11.44], [-2.14, 6.19, 11.36], [-0.35, 3.5, 12.07], [-2.53, 9.58, 12.07], [-4.61, 8.29, 14.02], [0.35, 4.64, 14.02], [-7.17, 6.77, 14.02], [2.68, 5.08, 14.02], [-2.43, 2.21, 14.02], [-6.11, 4.64, 14.02], [-0.72, 6.77, 14.02], [-3.78, 5.08, 14.02], [-0.35, 3.5, 15.96], [-2.53, 9.58, 15.96], [-8.63, 6.08, 16.59], [-2.17, 6.08, 16.59], [-5.22, 6.93, 17.22], [1.24, 6.93, 17.22], [0.73, 4.53, 19.16], [-4.38, 7.97, 19.16], [0.15, 1.6, 19.16], [-4.75, 10.32, 19.16], [-5.73, 4.53, 19.16], [-2.21, 1.89, 19.16], [-2.02, 7.69, 19.16], [-2.57, 4.23, 19.16], [-5.22, 6.93, 21.11], [1.24, 6.93, 21.11], [-8.4, 6.43, 21.85], [-2.04, 6.01, 21.68], [-0.23, 3.5, 22.34], [-3.53, 9.3, 22.85], [2.16, 3.74, 24.07], [0.69, 5.8, 25.92], [-6.95, 7.47, 25.98], [3.09, 6.38, 25.38], [-2.63, 2.43, 23.89], [-1.96, 10.29, 24.44], [-1.08, 7.96, 25.79], [-4.45, 4.38, 22.75], [-2.52, 4.52, 26.1], [-4.18, 9.37, 26.29], [-4.15, 6.69, 24.91], [-1.87, 1.67, 39.44], [2.42, 6.23, 37.22], [-1.87, 1.67, 34.95], [2.4, 6.23, 32.66], [-1.87, 1.66, 30.39], [2.46, 6.24, 28.03], [-4.03, 3.19, 39.44], [0.26, 7.75, 37.22], [-4.03, 3.19, 34.95], [0.26, 7.75, 32.66], [-4.03, 3.19, 30.34], [0.29, 7.74, 28.08], [-1.88, 4.71, 39.44], [-1.87, 3.19, 37.22], [-1.88, 4.71, 34.95], [-1.87, 3.19, 32.65], [-1.88, 4.71, 30.37], [-1.84, 3.19, 28.14], [0.27, 6.23, 39.44], [0.27, 4.71, 37.22], [0.27, 6.23, 34.95], [0.27, 4.71, 32.67], [0.26, 6.24, 30.33], [0.35, 4.66, 28.17], [-6.19, 4.71, 39.44], [-1.9, 9.27, 37.22], [-6.19, 4.71, 34.95], [-1.89, 9.28, 32.66], [-6.19, 4.71, 30.42], [-1.87, 9.27, 28.04], [-4.04, 6.23, 39.44], [-4.03, 4.71, 37.22], [-4.04, 6.23, 34.95], [-4.03, 4.71, 32.66], [-4.02, 6.21, 30.4], [-4.14, 4.73, 28.13], [-1.89, 7.75, 39.44], [-1.88, 6.23, 37.22], [-1.89, 7.75, 34.95], [-1.87, 6.23, 32.66], [-1.88, 7.77, 30.36], [-1.9, 6.25, 28.02], [-8.34, 6.23, 39.44], [-4.05, 10.79, 37.22], [-8.34, 6.23, 34.95], [-4.06, 10.8, 32.68], [-8.33, 6.27, 30.41], [-4.03, 10.82, 28.3], [-6.2, 7.75, 39.44], [-6.19, 6.23, 37.22], [-6.2, 7.75, 34.95], [-6.19, 6.23, 32.68], [-6.18, 7.76, 30.36], [-6.16, 6.27, 28.11], [-4.05, 9.27, 39.44], [-4.04, 7.75, 37.22], [-4.05, 9.27, 34.95], [-4.04, 7.75, 32.67], [-4.05, 9.28, 30.41], [-3.99, 7.72, 28.25], [0.28, 3.19, 39.44], [0.28, 1.66, 37.22], [0.28, 3.19, 34.95], [0.29, 1.67, 32.66], [0.29, 3.19, 30.36], [0.21, 1.7, 28.13], [2.43, 4.71, 39.44], [-6.2, 9.27, 37.22], [2.43, 4.71, 34.95], [-6.2, 9.27, 32.66], [2.42, 4.72, 30.39], [-6.21, 9.26, 28.01]], "largest_force_eV_per_A": 0.048}, "notes_on_the_results": {"known_limit": "Against measurements of liquid metals on crystals with a gap, this method's works of separation did worse than predicting no change. They are those of ideal, clean faces, and can be many times the measured ones, above all on diamond, SiC and nitrides. ", "warnings": ["Sr₂GeSe₄'s bare levels, and so the dipole, are those of its partly filled plane, and may be far from a real surface's. So may the line-up, where the crystals hardly bond.", "The joined cell has rearranged, moving an atom of Sr in Sr₂GeSe₄ by 2.9 Å, and another search could end elsewhere.", "The crystals have begun to react or mix, and the values include that. These atoms have lost at least half of their shortest bonds to their own crystal, and are bonded to the other: 1 Ge of Sr₂GeSe₄ (from Se to Mo) and 2 Se of Sr₂GeSe₄ (from Ge to Mo)."]}, "run_times": ["structure search with the learned potential PET-MAD and D3 (128 atoms): 225 s on 16 vCPUs (Intel Xeon).", "r²SCAN+rVV10 potentials and edges of a bulk crystal in our DFT code (14 atoms): 10 s on 16 vCPUs (AMD EPYC).", "HSE06 band edges of a bulk crystal in our DFT code (14 atoms): 34 s on 16 vCPUs (AMD EPYC).", "r²SCAN+rVV10 relaxation of a slab in our DFT code, 3 runs (56 to 128 atoms): 47 to 760 s each on 16 vCPUs (AMD EPYC, Intel Xeon).", "r²SCAN+rVV10 single point of a slab in our DFT code, 3 runs (56 to 128 atoms): 88 to 476 s each on 16 vCPUs (AMD EPYC, Intel Xeon)."]}